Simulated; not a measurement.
{"formula": "Rb4VSe4", "space_group": "P4_2/nmc", "property": "effective masses", "method": {"name": "r²SCAN+rVV10 without spin–orbit coupling or phonons, as the bare bands' conductivity masses, averaged over each edge's carriers at 300 K", "program": "The DFT code and BoltzTraP2 26.3.1"}, "notes": ["A carrier's mass is the harmonic mean over directions.", "The distance to the next band is the least at one k-point, among the states within 0.1 eV of the edge.", "A density-of-states mass is that of one band with both spins which would hold as many carriers.", "The moments are held in their order, which a real crystal may have lost at 300 K. Another order, even of nearly the same energy, can halve or double a heavy mass.", "Coordinates of k are in the reciprocal axes of the conventional cell.", "The remaining notes are on the crystal's structure and ground state.", "Without a U, the gap in r²SCAN+rVV10 of a compound with moments on an open d shell can be several times too narrow.", "r²SCAN+rVV10 can choose the wrong magnetic order, or give one to a crystal that really has none."], "caution": "Some of these results are doubtful; see the notes after them.", "values": {"electron_mass_mₑ": 7.8, "electron_masses_by_direction_mₑ": {"in the ab plane": 5.8, "along c": 25}, "electron_density_of_states_mass_mₑ": 9.4, "effective_density_of_conduction_states_at_300_K_per_cm3": 7.2e+20, "conduction_bottom_at": "near k = (0.49, 0.49, 0.22)", "distance_to_the_next_conduction_band_of_its_spin_eV": 0.0, "distance_to_the_conduction_bottom_of_the_other_spin_eV": 0.81, "hole_mass_mₑ": 10, "hole_masses_by_direction_mₑ": {"in the ab plane": 9.2, "along c": 13}, "hole_density_of_states_mass_mₑ": 5.0, "effective_density_of_valence_states_at_300_K_per_cm3": 2.8e+20, "valence_top_at": "Γ", "distance_to_the_next_valence_band_of_its_spin_eV": 0.0, "distance_to_the_valence_top_of_the_other_spin_eV": 1.16}, "structure": {"origin_choice": 2, "cell": {"a": 9.464, "c": 7.148}, "sites": [["Rb", "8g", 0.25, 0.0272, 0.595], ["V", "2a", 0.75, 0.25, 0.75], ["Se", "8g", 0.25, 0.5407, 0.0724]], "relaxed_in": "r²SCAN+rVV10", "starting_structure": "a guess, made by putting other elements into another crystal's structure, and relaxing or resizing it with learned potentials"}, "ground_state": {"method": "r²SCAN+rVV10", "program": "dft", "energy_above_hull_meV_per_atom": 0, "magnetic_order": "ferromagnetic", "kind_of_order_is_decided_in_this_method": false}, "notes_on_the_results": {"notes": ["The conduction band comes within 0.02 eV of its bottom at Γ too.", "Two bands of one spin meet at the conduction bottom, to within 5 meV.", "HSE06 puts a band edge in another valley, so the masses may differ from these.", "The gap of these bands, 0.42 eV, is well under HSE06's, 1.88, but HSE06 can overstate the gaps of such compounds, so either may be the nearer.", "The real crystal may be a metal, without these band edges.", "The remaining notes are on the crystal's structure and ground state.", "The magnetic order is undecided, since the lowest states are too close to rank with confidence. The spins lie 7.1 Å or more apart and hardly couple, so they would be paramagnetic at all but the lowest temperatures.", "The gap depends on the order: in r²SCAN+rVV10 and on the same k-points, another state, with opposed spins and no net moment, has a gap that is 0.06 eV wider."], "on_the_method": {"known_error": "We have no test on magnets or on bands as narrow as its electrons' and holes', whose masses depend strongly on the functional, and whose real carriers often hop as small polarons."}}, "run_times": {"this_property": ["r²SCAN+rVV10 single point with band energies, 6 runs (18 atoms, 64 k-points, spin-polarised): from 17 s (bands at 15 k-points) to 3.3 min (bands at 320 k-points) on 16 vCPUs, summing to 8.7 min.", "BoltzTraP2, band interpolation and Boltzmann transport (18 atoms, 4 bands, 153 irreducible k-points): 3 s on 4 vCPUs (AMD EPYC).", "Together these used 2.3 vCPU-hours."]}}